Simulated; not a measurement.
{"formula": "La3ScS6", "space_group": "Pnnm", "property": "elastic stiffness", "method": {"name": "r²SCAN, from the stresses under strains of about 1% with the atoms relaxed, at 0 K", "program": "dft", "known_error": "In our tests of r²SCAN on semiconductors and insulators without moments, the bulk modulus was typically 6% from the measured one (167 crystals), and the shear modulus 4%, mostly too high (57)."}, "notes": ["The constants are the independent ones, in Voigt's notation, with x along a and y in the plane of a and b.", "The first three moduli are a polycrystal's, as Hill's means of Reuss's and Voigt's bounds, and they give the sound speeds and the Debye temperature. The hydrostatic bulk modulus is a single crystal's, in the limit of zero pressure. The minimum conductivity is Cahill's estimate of what vibrations alone would carry in the same solid fully disordered, at high temperature, and isn't the crystal's.", "An elastically stable crystal can still have unstable vibrations."], "caution": "The crystal's structure or ground state is in some doubt; see the notes after the results.", "structure": {"cell": {"a": 14.071, "b": 16.805, "c": 4.009}, "sites": [["La", "4g", 0.2466, 0.1012, 0], ["La", "4g", 0.3177, 0.8511, 0], ["La", "4g", 0.453, 0.2834, 0], ["Sc", "2a", 0, 0, 0], ["Sc", "2c", 0, 0.5, 0], ["S", "4g", 0.1046, 0.2468, 0], ["S", "4g", 0.1221, 0.894, 0], ["S", "4g", 0.1818, 0.4794, 0], ["S", "4g", 0.1851, 0.7111, 0], ["S", "4g", 0.4118, 0.5741, 0], ["S", "4g", 0.4791, 0.1008, 0]], "relaxed_in": "r²SCAN", "starting_structure": "a guess, made by putting other elements into another crystal's structure, and relaxing or resizing it with learned potentials"}, "values": {"bulk_modulus_GPa": 75.5, "shear_modulus_GPa": 37.8, "young_modulus_GPa": 97.1, "poisson_ratio": 0.29, "elastically_stable": true, "elastic_constants_GPa": {"C11": 121, "C12": 56.2, "C13": 47.0, "C22": 110, "C23": 50.4, "C33": 143, "C44": 44.9, "C55": 38.6, "C66": 34.4}, "density_g_per_cm3": 4.58, "hydrostatic_bulk_modulus_GPa": 75.3, "bulk_modulus_bounds_GPa": [75.3, 75.7], "shear_modulus_bounds_GPa": [37.2, 38.3], "universal_anisotropy_index": 0.15, "bulk_over_shear_modulus": 2.0, "young_moduli_along_x_y_z_GPa": [88.5, 77.2, 115], "linear_compressibilities_along_x_y_z_per_TPa": [4.44, 5.13, 3.72], "longitudinal_sound_speed_km_per_s": 5.24, "transverse_sound_speed_km_per_s": 2.87, "mean_sound_speed_km_per_s": 3.2, "debye_temperature_K": 332, "minimum_lattice_thermal_conductivity_W_per_m_K": 0.74}, "ground_state": {"method": "r²SCAN", "program": "dft", "energy_above_hull_meV_per_atom": 2, "magnetic_order": "none"}, "notes_on_the_results": {"notes": ["The remaining notes are on the crystal's structure and ground state.", "Learned potentials relaxed some other structures of this formula and put them higher, and DFT didn't calculate them, so one may still be lower.", "At its size, the gap in r²SCAN is typically 20 to 40% too narrow, by our tests, and can be under half the real one."]}, "run_times": {"this_property": ["r²SCAN relaxation in a fixed cell for the elastic constants, 7 runs (40 atoms, 72 k-points): from 55 s (3 steps) to 1.7 min (5 steps) on 16 vCPUs (AMD EPYC), summing to 9.4 min.", "r²SCAN single point for the elastic constants (40 atoms, 72 k-points): 17 s on 16 vCPUs (AMD EPYC).", "Together these used 2.6 vCPU-hours."]}}